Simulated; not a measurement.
{"series": "Guests in ordered TiAlN₂, on the Ti site", "what_changes": "the guest", "about": "These values are gathered from the members' own records, and the series may have further members that aren't given here. A pair of members is compared in the methods that have both. The methods disagree on it if two put it in opposite orders, each by more than any stated margin, and it's otherwise too close to tell if one is within that margin. Signs are counted likewise. A percentage is null where the mean size is within the margin. Agreement between methods doesn't show that they're right.", "quantities": [{"quantity": "the solution energy from the guest's element, with the replaced atom going to its own pure element, in eV", "methods_and_checks": ["Calculated in the DFT code at 0 K, at r²SCAN's structures, which began from a learned potential's search. The other methods are single points. These solution energies haven't been checked against measurements."], "members": [{"member": "Li", "r²SCAN": 0.77, "PBEsol": 1.24, "RPBE": 0.75, "optB86b-vdW": 1.04}, {"member": "Be", "r²SCAN": 2.03, "PBEsol": 2.2, "RPBE": 1.86, "optB86b-vdW": 2.07}, {"member": "Na", "r²SCAN": 2.57, "PBEsol": 3.15, "RPBE": 2.72, "optB86b-vdW": 2.87}, {"member": "Mg", "r²SCAN": 0.85, "PBEsol": 1.24, "RPBE": 0.93, "optB86b-vdW": 1.03}, {"member": "Si", "r²SCAN": 3.42, "PBEsol": 2.95, "RPBE": 3.12, "optB86b-vdW": 3.18}, {"member": "V", "r²SCAN": 0.94, "PBEsol": 1.3, "RPBE": 1.16, "optB86b-vdW": 1.29}, {"member": "Cr", "r²SCAN": 1.87, "PBEsol": 2.39, "RPBE": 2.08, "optB86b-vdW": 2.31}, {"member": "Mn", "r²SCAN": 2.67, "PBEsol": 3.18, "RPBE": 2.75, "optB86b-vdW": 3.05}, {"member": "Fe", "note": "Its own record lists a doubt.", "r²SCAN": 3.22, "PBEsol": 3.7, "RPBE": 3.24, "optB86b-vdW": 3.59}, {"member": "Co", "r²SCAN": 3.19, "PBEsol": 3.9, "RPBE": 3.39, "optB86b-vdW": 3.77}, {"member": "Ni", "r²SCAN": 3.53, "PBEsol": 4.35, "RPBE": 3.85, "optB86b-vdW": 4.23}, {"member": "Cu", "r²SCAN": 4.23, "PBEsol": 4.52, "RPBE": 4.06, "optB86b-vdW": 4.4}, {"member": "Zn", "r²SCAN": 3.33, "PBEsol": 3.62, "RPBE": 3.3, "optB86b-vdW": 3.54}, {"member": "Ga", "r²SCAN": 3.65, "PBEsol": 3.67, "RPBE": 3.54, "optB86b-vdW": 3.72}, {"member": "Nb", "r²SCAN": 1.79, "PBEsol": 1.59, "RPBE": 1.53, "optB86b-vdW": 1.65}, {"member": "Mo", "r²SCAN": 2.97, "PBEsol": 2.69, "RPBE": 2.64, "optB86b-vdW": 2.76}, {"member": "Ru", "r²SCAN": 4.15, "PBEsol": 4.18, "RPBE": 3.99, "optB86b-vdW": 4.17}, {"member": "Rh", "r²SCAN": 5.03, "PBEsol": 5.19, "RPBE": 4.84, "optB86b-vdW": 5.15}, {"member": "Pd", "r²SCAN": 6.14, "PBEsol": 6.13, "RPBE": 5.75, "optB86b-vdW": 6.09}, {"member": "Ag", "r²SCAN": 6.48, "PBEsol": 6.64, "RPBE": 6.14, "optB86b-vdW": 6.54}, {"member": "Cd", "r²SCAN": 5.66, "PBEsol": 5.86, "RPBE": 5.51, "optB86b-vdW": 5.78}, {"member": "In", "r²SCAN": 5.45, "PBEsol": 5.6, "RPBE": 5.39, "optB86b-vdW": 5.62}, {"member": "Sn", "r²SCAN": 6.37, "PBEsol": 6.26, "RPBE": 6.09, "optB86b-vdW": 6.35}, {"member": "Sb", "r²SCAN": 8.45, "PBEsol": 7.94, "RPBE": 7.89, "optB86b-vdW": 8.16}, {"member": "Ta", "r²SCAN": 1.85, "PBEsol": 1.62, "RPBE": 1.59, "optB86b-vdW": 1.69}, {"member": "W", "r²SCAN": 3.55, "PBEsol": 3.12, "RPBE": 3.13, "optB86b-vdW": 3.22}, {"member": "Re", "r²SCAN": 4.26, "PBEsol": 3.98, "RPBE": 3.94, "optB86b-vdW": 4.06}, {"member": "Os", "r²SCAN": 5.13, "PBEsol": 4.96, "RPBE": 4.83, "optB86b-vdW": 5.0}, {"member": "Ir", "r²SCAN": 5.76, "PBEsol": 5.61, "RPBE": 5.42, "optB86b-vdW": 5.64}, {"member": "Pt", "r²SCAN": 6.89, "PBEsol": 6.79, "RPBE": 6.38, "optB86b-vdW": 6.76}, {"member": "Au", "r²SCAN": 8.34, "PBEsol": 8.27, "RPBE": 7.7, "optB86b-vdW": 8.19}, {"member": "Bi", "r²SCAN": 10.27, "PBEsol": 9.7, "RPBE": 9.21, "optB86b-vdW": 9.66}], "agreement": {"margin": 0.05, "PBEsol against r²SCAN": {"on_each_member's_sign": {"agree": 32, "disagree": 0}, "on_each_pair's_order": {"agree": 463, "disagree": 22, "too_close_to_tell": 11}, "mean_difference": 0.0853, "mean_absolute_difference_as_percent_of_the_mean_size": 7.3, "mean_absolute_difference_in_changes_between_members_as_percent_of_their_mean_size": 16.3}, "RPBE against r²SCAN": {"on_each_member's_sign": {"agree": 32, "disagree": 0}, "on_each_pair's_order": {"agree": 474, "disagree": 12, "too_close_to_tell": 10}, "mean_difference": -0.19, "mean_absolute_difference_as_percent_of_the_mean_size": 6.4, "mean_absolute_difference_in_changes_between_members_as_percent_of_their_mean_size": 12.1}, "optB86b-vdW against r²SCAN": {"on_each_member's_sign": {"agree": 32, "disagree": 0}, "on_each_pair's_order": {"agree": 469, "disagree": 16, "too_close_to_tell": 11}, "mean_difference": 0.0553, "mean_absolute_difference_as_percent_of_the_mean_size": 5.4, "mean_absolute_difference_in_changes_between_members_as_percent_of_their_mean_size": 12.3}}}]}